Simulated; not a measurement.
{"series": "Guests on Se's site in Ge4SeS3 (P-1)", "what_changes": "the guest", "about": "These values are gathered from the members' own records, and the series may have further members that aren't given here. A pair of members is compared in the methods that have both. The methods disagree on it if two put it in opposite orders, each by more than any stated margin, and it's otherwise too close to tell if one is within that margin. Signs are counted likewise. A percentage is null where the mean size is within the margin. Agreement between methods doesn't show that they're right.", "quantities": [{"quantity": "formation energy from the elements at 0 K, with the Fermi level in mid-gap, in eV", "methods_and_checks": ["The guest comes from its element at 0 K, and any atom that it replaces returns to its own, so no compound limits their chemical potentials. The Fermi level is in the middle of HSE06's gap, and each method has its own lowest charge there. The elements have r²SCAN's structures and magnetic orders in each method, but for weak moments and moves worth under 0.05 eV, and any change that r²SCAN found in a larger supercell is added in each. Unless it's noted otherwise, the r²SCAN and rev-vdW-DF2 values are VASP's, shifted by our DFT code's difference from it on single points in r²SCAN. The HSE06 value comes from the same code and supercells as its levels, with no dispersion forces. The rev-vdW-DF2 value comes from single points in VASP on r²SCAN's structures and spins, at each charge within 0.5 eV of the lowest in r²SCAN. HSE06's and rev-vdW-DF2's formation energies haven't been checked against measurements."], "members": [{"member": "C", "r²SCAN+rVV10": 3.1, "rev-vdW-DF2": 3.17}, {"member": "N", "r²SCAN+rVV10": 1.2, "rev-vdW-DF2": 1.27}, {"member": "O", "r²SCAN+rVV10": -1.43, "HSE06": -1.27, "rev-vdW-DF2": -1.51}, {"member": "F", "r²SCAN+rVV10": -1.56, "HSE06": -1.57, "rev-vdW-DF2": -1.69}, {"member": "Si", "r²SCAN+rVV10": 2.24, "HSE06": 2.31, "rev-vdW-DF2": 2.25}, {"member": "P", "r²SCAN+rVV10": 0.8, "HSE06": 0.83, "rev-vdW-DF2": 0.82}, {"member": "Cl", "note": "It was also given starting structures that our other runs suggested, which other members may have lacked.", "r²SCAN+rVV10": -0.16, "HSE06": 0.04, "rev-vdW-DF2": -0.3}, {"member": "As", "r²SCAN+rVV10": 0.89, "HSE06": 0.93, "rev-vdW-DF2": 0.87}, {"member": "Br", "r²SCAN+rVV10": 0.43, "HSE06": 0.41, "rev-vdW-DF2": 0.3}, {"member": "Sb", "r²SCAN+rVV10": 1.45, "HSE06": 1.46, "rev-vdW-DF2": 1.43}, {"member": "Te", "r²SCAN+rVV10": 0.66, "HSE06": 0.62, "rev-vdW-DF2": 0.65}, {"member": "I", "r²SCAN+rVV10": 1.09, "HSE06": 1.05, "rev-vdW-DF2": 0.94}, {"member": "Bi", "r²SCAN+rVV10": 1.87, "HSE06": 1.91, "rev-vdW-DF2": 1.81}], "agreement": {"margin": 0.1, "all methods": {"on_each_member's_sign": {"agree": 12, "disagree": 0, "too_close_to_tell": 1}, "on_each_pair's_order": {"agree": 76, "disagree": 0, "too_close_to_tell": 2}}, "rev-vdW-DF2 against r²SCAN+rVV10": {"on_each_member's_sign": {"agree": 13, "disagree": 0}, "on_each_pair's_order": {"agree": 76, "disagree": 0, "too_close_to_tell": 2}, "mean_difference": -0.0438, "mean_absolute_difference_as_percent_of_the_mean_size": 5.4, "mean_absolute_difference_in_changes_between_members_as_percent_of_their_mean_size": 6.1}, "HSE06 against r²SCAN+rVV10": {"on_each_member's_sign": {"agree": 10, "disagree": 0, "too_close_to_tell": 1}, "on_each_pair's_order": {"agree": 54, "disagree": 0, "too_close_to_tell": 1}, "mean_difference": 0.04, "mean_absolute_difference_as_percent_of_the_mean_size": 5.2, "mean_absolute_difference_in_changes_between_members_as_percent_of_their_mean_size": 6.2}}}, {"quantity": "its charge with the Fermi level in mid-gap", "methods_and_checks": ["Each member is one guest atom in a supercell at one k-point, corrected for the cell's size, and usually by a larger cell in r²SCAN, which in narrow gaps has four. With VASP its structures were searched for in PBEsol and relaxed in r²SCAN, with rVV10 where that is named. The hybrids HSE06 and DD-RSH-CAM, in our DFT code, start mainly from those and from each other's, and r²SCAN's levels are set against HSE06's band edges, so the three aren't independent. Spin–orbit coupling is left out. Where an element has several sites, members may be on different ones. A value that isn't settled is left out, and the members' own records have further doubts. On 104 measured levels r²SCAN was 14% of the gap off on average, which passed our mark. It missed on 3d metals on a site and in Ge. On 105 measured levels HSE06 was 13% of the gap off on average, which passed our mark. It missed on 3d metals on a site, on interstitials and in Ge. On 98 measured levels DD-RSH-CAM was 16% of the gap off on average, which passed our mark. It missed on 3d metals on a site, on interstitials, in Ge, on single acceptors, on interstitial hydrogen and on 3d metals. The tests of the method as it's run here weren't blind: the calculation, and our rules for which values count, were refined after results on those cases had been seen, though nothing was fitted to them. In earlier blind tests against measurement, all three passed our mark on hydrogen and missed it on single donors, and r²SCAN passed it on 3d metals and missed it on single acceptors. In the tallies, a charge of 0 or two equal charges count as too close to tell."], "members": [{"member": "C", "r²SCAN+rVV10": -2.0}, {"member": "N", "r²SCAN+rVV10": -1.0}, {"member": "O", "r²SCAN+rVV10": 0.0, "HSE06": 0.0, "DD-RSH-CAM": 0.0}, {"member": "F", "r²SCAN+rVV10": 1.0, "HSE06": 1.0, "DD-RSH-CAM": 1.0}, {"member": "Si", "r²SCAN+rVV10": -2.0, "HSE06": -2.0, "DD-RSH-CAM": -2.0}, {"member": "P", "r²SCAN+rVV10": -1.0, "HSE06": -1.0, "DD-RSH-CAM": -1.0}, {"member": "Cl", "note": "It was also given starting structures that our other runs suggested, which other members may have lacked.", "r²SCAN+rVV10": 1.0, "HSE06": 1.0, "DD-RSH-CAM": 1.0}, {"member": "As", "r²SCAN+rVV10": -1.0, "HSE06": -1.0, "DD-RSH-CAM": -1.0}, {"member": "Br", "r²SCAN+rVV10": 1.0, "HSE06": 1.0, "DD-RSH-CAM": 1.0}, {"member": "Sb", "r²SCAN+rVV10": -1.0, "HSE06": -1.0, "DD-RSH-CAM": -1.0}, {"member": "Te", "r²SCAN+rVV10": 0.0, "HSE06": 0.0, "DD-RSH-CAM": 0.0}, {"member": "I", "r²SCAN+rVV10": 1.0, "HSE06": 1.0, "DD-RSH-CAM": 1.0}, {"member": "Bi", "r²SCAN+rVV10": -1.0, "HSE06": -1.0, "DD-RSH-CAM": -1.0}], "agreement": {"all methods": {"on_each_member's_sign": {"agree": 9, "disagree": 0, "too_close_to_tell": 2}, "on_each_pair's_order": {"agree": 42, "disagree": 0, "too_close_to_tell": 13}}, "HSE06 against r²SCAN+rVV10": {"on_each_member's_sign": {"agree": 9, "disagree": 0, "too_close_to_tell": 2}, "on_each_pair's_order": {"agree": 42, "disagree": 0, "too_close_to_tell": 13}, "mean_difference": 0.0, "mean_absolute_difference_as_percent_of_the_mean_size": 0.0, "mean_absolute_difference_in_changes_between_members_as_percent_of_their_mean_size": 0.0}, "DD-RSH-CAM against r²SCAN+rVV10": {"on_each_member's_sign": {"agree": 9, "disagree": 0, "too_close_to_tell": 2}, "on_each_pair's_order": {"agree": 42, "disagree": 0, "too_close_to_tell": 13}, "mean_difference": 0.0, "mean_absolute_difference_as_percent_of_the_mean_size": 0.0, "mean_absolute_difference_in_changes_between_members_as_percent_of_their_mean_size": 0.0}}}, {"quantity": "the distance from the guest to its nearest atom at that charge, in Å", "methods_and_checks": ["It is VASP's, in the first supercell, after a search in PBEsol, and wasn't checked against measurement. Each functional relaxes from the last one's structure, and stops once it's predicted to gain under 8 meV more (16 in r²SCAN, after its first step), so distances may be a few hundredths of an Å off its own minimum, or still the last one's."], "members": [{"member": "C", "r²SCAN+rVV10": 2.04}, {"member": "N", "r²SCAN+rVV10": 1.92}, {"member": "O", "r²SCAN+rVV10": 1.99}, {"member": "F", "r²SCAN+rVV10": 2.05}, {"member": "Si", "r²SCAN+rVV10": 2.45}, {"member": "P", "r²SCAN+rVV10": 2.43}, {"member": "Cl", "note": "It was also given starting structures that our other runs suggested, which other members may have lacked.", "r²SCAN+rVV10": 2.52}, {"member": "As", "r²SCAN+rVV10": 2.51}, {"member": "Br", "r²SCAN+rVV10": 2.65}, {"member": "Sb", "r²SCAN+rVV10": 2.67}, {"member": "Te", "r²SCAN+rVV10": 2.7}, {"member": "I", "r²SCAN+rVV10": 2.8}, {"member": "Bi", "r²SCAN+rVV10": 2.74}]}, {"quantity": "the donor level, at which it stops being positive, in eV below the conduction-band bottom", "methods_and_checks": ["Each member is one guest atom in a supercell at one k-point, corrected for the cell's size, and usually by a larger cell in r²SCAN, which in narrow gaps has four. With VASP its structures were searched for in PBEsol and relaxed in r²SCAN, with rVV10 where that is named. The hybrids HSE06 and DD-RSH-CAM, in our DFT code, start mainly from those and from each other's, and r²SCAN's levels are set against HSE06's band edges, so the three aren't independent. Spin–orbit coupling is left out. Where an element has several sites, members may be on different ones. A value that isn't settled is left out, and the members' own records have further doubts. On 104 measured levels r²SCAN was 14% of the gap off on average, which passed our mark. It missed on 3d metals on a site and in Ge. On 105 measured levels HSE06 was 13% of the gap off on average, which passed our mark. It missed on 3d metals on a site, on interstitials and in Ge. On 98 measured levels DD-RSH-CAM was 16% of the gap off on average, which passed our mark. It missed on 3d metals on a site, on interstitials, in Ge, on single acceptors, on interstitial hydrogen and on 3d metals. The tests of the method as it's run here weren't blind: the calculation, and our rules for which values count, were refined after results on those cases had been seen, though nothing was fitted to them. In earlier blind tests against measurement, all three passed our mark on hydrogen and missed it on single donors, and r²SCAN passed it on 3d metals and missed it on single acceptors. A level in the gap is never negative, so the tally of signs says nothing here."], "members": [{"member": "N", "note": "None is counted, though there may be one, in r²SCAN+rVV10. It isn't settled in HSE06 and DD-RSH-CAM."}, {"member": "O", "note": "None was found in HSE06 and DD-RSH-CAM. None is counted, though there may be one, in r²SCAN+rVV10."}, {"member": "F", "note": "It is (+1/−1) in each method.", "r²SCAN+rVV10": 0.67, "HSE06": 0.58, "DD-RSH-CAM": 0.56}, {"member": "Si", "r²SCAN+rVV10": 1.3, "HSE06": 1.24, "DD-RSH-CAM": 1.19}, {"member": "P", "note": "None was found in each method."}, {"member": "Cl", "note": "It is (+1/−1) in each method. It was also given starting structures that our other runs suggested, which other members may have lacked.", "r²SCAN+rVV10": 0.26, "HSE06": 0.23, "DD-RSH-CAM": 0.18}, {"member": "As", "note": "None was found in each method."}, {"member": "Br", "note": "It is (+1/−1) in HSE06. It is probably shallower than is given in r²SCAN+rVV10. A spread carrier makes it less sure in DD-RSH-CAM.", "r²SCAN+rVV10": 0.03, "HSE06": 0.15, "DD-RSH-CAM": 0.15}, {"member": "Sb", "note": "A spread carrier makes it less sure in DD-RSH-CAM.", "r²SCAN+rVV10": 1.41, "HSE06": 1.53, "DD-RSH-CAM": 1.46}, {"member": "Te", "note": "None was found in each method."}, {"member": "I", "note": "It is (+1/−1) in HSE06 and DD-RSH-CAM. It isn't settled in r²SCAN+rVV10.", "HSE06": 0.19, "DD-RSH-CAM": 0.17}, {"member": "Bi", "note": "None is counted, though there may be one, in r²SCAN+rVV10.", "HSE06": 1.3, "DD-RSH-CAM": 1.2}], "agreement": {"margin": 0.05, "all methods": {"on_each_member's_sign": {"agree": 6, "disagree": 0, "too_close_to_tell": 1}, "on_each_pair's_order": {"agree": 17, "disagree": 0, "too_close_to_tell": 4}}, "DD-RSH-CAM against HSE06": {"on_each_member's_sign": {"agree": 7, "disagree": 0}, "on_each_pair's_order": {"agree": 17, "disagree": 0, "too_close_to_tell": 4}, "mean_difference": -0.0443, "mean_absolute_difference_as_percent_of_the_mean_size": 5.9, "mean_absolute_difference_in_changes_between_members_as_percent_of_their_mean_size": 5.8}, "r²SCAN+rVV10 against HSE06": {"on_each_member's_sign": {"agree": 4, "disagree": 0, "too_close_to_tell": 1}, "on_each_pair's_order": {"agree": 10, "disagree": 0}, "mean_difference": -0.012, "mean_absolute_difference_as_percent_of_the_mean_size": 11.3, "mean_absolute_difference_in_changes_between_members_as_percent_of_their_mean_size": 15.9}}}, {"quantity": "the acceptor level, at which it turns negative, in eV above the valence-band top", "methods_and_checks": ["Each member is one guest atom in a supercell at one k-point, corrected for the cell's size, and usually by a larger cell in r²SCAN, which in narrow gaps has four. With VASP its structures were searched for in PBEsol and relaxed in r²SCAN, with rVV10 where that is named. The hybrids HSE06 and DD-RSH-CAM, in our DFT code, start mainly from those and from each other's, and r²SCAN's levels are set against HSE06's band edges, so the three aren't independent. Spin–orbit coupling is left out. Where an element has several sites, members may be on different ones. A value that isn't settled is left out, and the members' own records have further doubts. On 104 measured levels r²SCAN was 14% of the gap off on average, which passed our mark. It missed on 3d metals on a site and in Ge. On 105 measured levels HSE06 was 13% of the gap off on average, which passed our mark. It missed on 3d metals on a site, on interstitials and in Ge. On 98 measured levels DD-RSH-CAM was 16% of the gap off on average, which passed our mark. It missed on 3d metals on a site, on interstitials, in Ge, on single acceptors, on interstitial hydrogen and on 3d metals. The tests of the method as it's run here weren't blind: the calculation, and our rules for which values count, were refined after results on those cases had been seen, though nothing was fitted to them. In earlier blind tests against measurement, all three passed our mark on hydrogen and missed it on single donors, and r²SCAN passed it on 3d metals and missed it on single acceptors. A level in the gap is never negative, so the tally of signs says nothing here."], "members": [{"member": "N", "note": "It rests on a trapped carrier's orbital in r²SCAN+rVV10. It isn't settled in HSE06 and DD-RSH-CAM.", "r²SCAN+rVV10": 0.2}, {"member": "O", "note": "It is (0/−2) in r²SCAN+rVV10. None was found in HSE06 and DD-RSH-CAM.", "r²SCAN+rVV10": 1.57}, {"member": "F", "note": "It is (+1/−1) in each method.", "r²SCAN+rVV10": 0.95, "HSE06": 1.06, "DD-RSH-CAM": 1.02}, {"member": "Si", "note": "It is (0/−2) in r²SCAN+rVV10.", "r²SCAN+rVV10": 0.62, "HSE06": 0.66, "DD-RSH-CAM": 0.68}, {"member": "P", "note": "It is probably shallower than is given in r²SCAN+rVV10. A spread carrier makes it less sure in HSE06 and DD-RSH-CAM.", "r²SCAN+rVV10": 0.04, "HSE06": 0.19, "DD-RSH-CAM": 0.22}, {"member": "Cl", "note": "It is (+1/−1) in each method. It was also given starting structures that our other runs suggested, which other members may have lacked.", "r²SCAN+rVV10": 1.35, "HSE06": 1.41, "DD-RSH-CAM": 1.39}, {"member": "As", "note": "A spread carrier makes it less sure in DD-RSH-CAM.", "r²SCAN+rVV10": 0.14, "HSE06": 0.3, "DD-RSH-CAM": 0.33}, {"member": "Br", "note": "It is (+1/−1) in HSE06. None is counted, though there may be one, in r²SCAN+rVV10 and DD-RSH-CAM.", "HSE06": 1.48}, {"member": "Sb", "note": "A spread carrier makes it less sure in DD-RSH-CAM.", "r²SCAN+rVV10": 0.29, "HSE06": 0.47, "DD-RSH-CAM": 0.48}, {"member": "Te", "note": "None was found in each method."}, {"member": "I", "note": "It is (+1/−1) in HSE06 and DD-RSH-CAM. It isn't settled in r²SCAN+rVV10.", "HSE06": 1.44, "DD-RSH-CAM": 1.4}, {"member": "Bi", "r²SCAN+rVV10": 0.56, "HSE06": 0.55, "DD-RSH-CAM": 0.56}], "agreement": {"margin": 0.05, "all methods": {"on_each_member's_sign": {"agree": 7, "disagree": 0, "too_close_to_tell": 1}, "on_each_pair's_order": {"agree": 27, "disagree": 0, "too_close_to_tell": 1}}, "HSE06 against r²SCAN+rVV10": {"on_each_member's_sign": {"agree": 6, "disagree": 0, "too_close_to_tell": 1}, "on_each_pair's_order": {"agree": 21, "disagree": 0}, "mean_difference": 0.0986, "mean_absolute_difference_as_percent_of_the_mean_size": 18.0, "mean_absolute_difference_in_changes_between_members_as_percent_of_their_mean_size": 15.3}, "DD-RSH-CAM against r²SCAN+rVV10": {"on_each_member's_sign": {"agree": 6, "disagree": 0, "too_close_to_tell": 1}, "on_each_pair's_order": {"agree": 21, "disagree": 0}, "mean_difference": 0.104, "mean_absolute_difference_as_percent_of_the_mean_size": 18.5, "mean_absolute_difference_in_changes_between_members_as_percent_of_their_mean_size": 16.8}}}]}